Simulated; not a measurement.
{"material": "I-43d Bi₄Si₃O₁₂(100) on P6₃mc CdSe(11-20)", "family": "junctions of semiconductors and insulators", "design": {"substrate": "CdSe", "film": "Bi4Si3O12", "fit": 1}, "method": "One abrupt interface between two stoichiometric slabs in vacuum, at 0 K, with the film strained to the substrate. Indices are on the axes of each space group's standard setting. Each crystal was relaxed beforehand in r²SCAN+rVV10 in VASP. The learned potential PET-MAD ranked its faces and endings, and with D3 chose the arrangement, and but for magnetic metals and some other magnets set the film's thinning and inner displacements and each slab's far face, which DFT holds as they are. r²SCAN+rVV10 in our DFT code (PAW, 480 eV, dipole correction) relaxed up to 6 Å on each side of the interface, and the same atoms of each slab alone, for up to three pairs of endings. The values are those of the pair with the highest work of separation less the cost of its two cuts, which is the potential's less what the bare slabs gain in DFT. Band edges are those of the unstrained bulk crystals in HSE06, plus any spin–orbit shift, lined up by the atoms' potentials in each slab's middle, and followed to the interface along any field there. The spin–orbit shifts of Bi₄Si₃O₁₂ are HSE06's own, on that build. They're how far the whole zone's edges move, against the mean potential, when the coupling is turned on. The spin–orbit shifts of CdSe are from r²SCAN in VASP.", "check_against_measurements": {"summary": "The valence offsets were compared with published measurements on 103 pairs, whatever face was measured, and the conduction offsets on 40, many of them derived from measured gaps. They were 0.91 and 0.93 eV off (root mean square). Half of the valence offsets were within 0.38 eV, but 19 missed by over 1 eV, and the worst by 3.9 eV. Sorted afterwards, those with a face that is said to be made neutral by a partly filled plane, or with a warning of a field, did no better than predicting no change, and those with a gap of over 6 eV were about 1.2 eV off. The work and the dipole are unchecked. About a fifth of the library was added after this comparison: most of its magnets, ordered alloys and semimetals, every crystal of over 24 atoms, and those with Pr, Nd or a noble gas.", "properties": {"valence offset": {"bar": "missed, with a mean error in a change of 0.92 eV, against a bar of 0.35 and 1.76 for predicting no change", "least_change_taken_as_resolved": "0.95 eV"}, "conduction offset": {"bar": "missed, with a mean error in a change of 0.70 eV, against a bar of 0.35 and 1.42 for predicting no change", "least_change_taken_as_resolved": "0.95 eV"}}}, "warnings": ["Only those faces of Bi₄Si₃O₁₂ that have small cells were tried, so it may have one of lower energy.", "Nothing tests how far the two crystals would react in time, or whether this interface could be grown. Other faces, endings or oxygen contents can give very different values."], "caution": "Some of these results are doubtful; see the notes after them.", "substrate": {"formula": "CdSe", "space_group": "P6_3mc", "lattice_lengths_A": [4.328, 4.328, 7.049], "face": "(11-20)", "cells_in_the_ending": 1, "outer_planes_before_relaxing": "Cd₂Se₂, Cd₂Se₂ at 2.2 Å", "on_the_relaxed_bare_face": "each element's outermost atom lies at a depth of 0.0 Å for Se and 0.7 Å for Cd", "hse06_gap_eV": 1.46, "r2scan_rvv10_gap_without_spin_orbit_coupling_eV": 1.08, "spin_orbit_coupling_included": true, "bare_ionisation_energy_eV": 6.15, "bare_electron_affinity_eV": 4.69}, "film": {"formula": "Bi4Si3O12", "space_group": "I-43d", "lattice_lengths_A": [10.239, 10.239, 10.239], "face": "(100)", "cells_in_the_ending": 1, "outer_planes_before_relaxing": "O, O at 0.6 Å, Si at 1.2 Å, O₃ at 1.7 Å (the cut goes through a plane of Si₂, and leaves it partly filled, with Si)", "on_the_relaxed_bare_face": "each element's outermost atom lies at a depth of 0.0 Å for O, 1.1 Å for Si and 1.4 Å for Bi", "note": "The lattice lengths are the unstrained crystal's, and the bare levels the strained film's.", "hse06_gap_eV": 4.69, "r2scan_rvv10_gap_without_spin_orbit_coupling_eV": 4.54, "spin_orbit_coupling_included": true, "bare_ionisation_energy_eV": 7.47, "bare_electron_affinity_eV": 2.78}, "fit": "1 cell of Bi₄Si₃O₁₂(100) on 2 of CdSe(11-20), with [010] along [1-101], in 105.7 Å² and 240 atoms; the film is strained by +3.5% and −2.6% in the plane and +0.0% along its normal", "values": {"valence_offset_eV": -1.94, "conduction_offset_eV": 1.29, "work_of_separation_J_per_m2": 0.49, "shortest_distance_across_A": 2.12, "interface_dipole_eV": -0.62, "alignment": "straddling (type I), with the lower conduction edge in CdSe and the higher valence edge in CdSe"}, "standard_errors": {}, "definitions": {"valence_offset_eV": "The film's valence edge less the substrate's.", "conduction_offset_eV": "The film's conduction edge less the substrate's.", "work_of_separation_J_per_m2": "The energy to part the interface into two relaxed slabs, with the film still strained.", "shortest_distance_across_A": "The shortest distance between an atom of the substrate and one of the film.", "interface_dipole_eV": "How far joining raises the film's levels against the substrate's, from where a common vacuum level puts them."}, "search": ["the learned potential PET-MAD, with D3's dispersion, relaxed 32 placings, and has a work of separation of 0.54 J/m² for this one", "CdSe ends, before relaxing and in one cell of its face, in Cd₂Se₂, Cd₂Se₂ at 2.2 Å", "Bi₄Si₃O₁₂ ends, before relaxing and in one cell of its face, in O, O at 0.6 Å, Si at 1.2 Å, O₃ at 1.7 Å (the cut goes through a plane of Si₂, and leaves it partly filled, with Si)"], "other_endings": [], "bonding": "shortest distance across 2.12 Å (O–Cd, the film's atom first); contacts within 1.17 times their covalent radii and 0.7 Å of both atoms' shortest: O–Cd 2.8 per nm² at 2.12–2.30 Å, Bi–Se 1.9 per nm² at 2.87–2.94 Å", "structure": {"cell_A": [[7.049, 7.497, 0.0], [-7.049, 7.497, 0.0], [0.0, 0.0, 57.6]], "symbols": "Cd Cd Se Se Cd Cd Se Se Cd Cd Se Se Cd Cd Se Se Cd Cd Se Se Cd Cd Se Se Cd Cd Se Se Cd Cd Se Se Cd Cd Se Se Cd Cd Se Se Cd Cd Se Se Cd Cd Se Se Cd Cd Se Se Cd Cd Se Se Cd Cd Se Se Cd Cd Se Se Cd Cd Se Se Cd Cd Se Se Cd Cd Se Se Cd Cd Se Se Cd Cd Se Se Cd Cd Se Se O O Si O O O Bi Bi O Si O O Bi Bi O O O O Si Si O O O O Bi Bi O O Si O O Bi Bi O O O O Si Si O O O O Bi Bi O O Si O O Bi Bi O O O O Si Si O O O O Bi Bi O O Si O O Bi Bi O O O O Si Si O O O O Bi Bi O O Si O O Bi Bi O O O O Si Si O O O O Bi Bi O O Si O O Bi Bi O O O O Si Si O O O O Bi Bi O O Si O O Bi Bi O O O O Si Si O O O O Bi Bi O O Si O Bi Bi O O O Si O O", "substrate_atoms": 88, "positions_from_the_learned_potential_A": [[-0.38, 12.06, 7.34], [-3.91, 10.42, 7.34], [4.26, 5.13, 6.65], [0.74, 2.36, 6.65], [-0.02, 8.74, 8.89], [3.5, 6.25, 8.89], [-2.7, 8.77, 8.98], [0.82, 6.22, 8.98], [-0.03, 12.48, 11.16], [-3.56, 10.01, 11.16], [4.36, 5.01, 11.1], [0.84, 2.48, 11.1], [-0.0, 8.75, 13.28], [3.52, 6.25, 13.28], [-2.65, 8.75, 13.28], [0.87, 6.25, 13.28], [-0.0, 12.5, 15.45], [-3.53, 10.0, 15.45], [4.39, 5.0, 15.45], [0.87, 2.5, 15.45], [-0.0, 8.75, 17.61], [3.52, 6.25, 17.61], [-2.65, 8.75, 17.61], [0.87, 6.25, 17.61], [-0.0, 12.5, 19.77], [-3.53, 10.0, 19.77], [4.39, 5.0, 19.77], [0.87, 2.5, 19.77], [-0.0, 8.75, 21.94], [3.52, 6.25, 21.94], [-2.65, 8.75, 21.94], [0.87, 6.25, 21.94], [0.0, 12.53, 24.1], [-3.63, 10.11, 23.96], [4.4, 5.04, 24.13], [0.79, 2.54, 24.09], [0.09, 8.84, 26.23], [3.46, 6.06, 26.43], [-2.52, 8.68, 25.87], [0.88, 6.36, 26.04], [-0.27, 12.18, 27.99], [-3.8, 10.0, 27.69], [4.27, 4.81, 28.6], [0.7, 2.89, 28.23], [-0.38, 4.56, 7.34], [3.14, 10.42, 7.34], [-2.79, 5.13, 6.65], [0.74, 9.86, 6.65], [-0.02, 1.24, 8.89], [-3.55, 6.25, 8.89], [4.35, 8.77, 8.98], [0.82, 13.71, 8.98], [-0.03, 4.98, 11.16], [3.49, 10.01, 11.16], [-2.69, 5.01, 11.1], [0.84, 9.98, 11.1], [-0.0, 1.25, 13.28], [-3.53, 6.25, 13.28], [4.39, 8.75, 13.28], [0.87, 13.74, 13.28], [-0.0, 5.0, 15.45], [3.52, 10.0, 15.45], [-2.65, 5.0, 15.45], [0.87, 10.0, 15.45], [-0.0, 1.25, 17.61], [-3.53, 6.25, 17.61], [4.39, 8.75, 17.61], [0.87, 13.74, 17.61], [-0.0, 5.0, 19.77], [3.52, 10.0, 19.77], [-2.65, 5.0, 19.77], [0.87, 10.0, 19.77], [-0.0, 1.25, 21.94], [-3.53, 6.25, 21.94], [4.39, 8.75, 21.94], [0.87, 13.74, 21.94], [-0.22, 5.01, 24.04], [3.57, 10.14, 24.03], [-2.81, 5.15, 24.3], [0.91, 10.07, 24.04], [-0.1, 1.33, 26.31], [-3.68, 6.54, 26.94], [4.33, 8.6, 26.11], [0.8, 13.82, 26.29], [-0.12, 5.41, 28.23], [3.34, 10.17, 27.86], [-2.68, 4.84, 28.71], [0.85, 9.91, 28.51], [4.98, 7.84, 50.95], [-1.52, 12.59, 50.93], [4.85, 6.4, 50.26], [2.73, 9.47, 49.85], [-2.26, 4.02, 49.81], [5.95, 6.56, 48.96], [-0.63, 1.33, 49.49], [0.28, 12.46, 49.71], [3.42, 6.15, 49.49], [3.69, 10.53, 49.1], [-0.5, 10.7, 49.04], [1.16, 2.79, 49.1], [-1.41, 5.67, 48.51], [2.05, 7.66, 48.78], [-0.5, 8.05, 48.5], [0.74, 5.5, 48.91], [4.73, 9.55, 48.2], [2.74, 11.46, 48.17], [1.08, 4.05, 48.16], [-0.68, 9.56, 47.92], [0.01, 0.86, 47.35], [0.7, 13.08, 47.44], [-2.13, 9.87, 47.21], [2.32, 4.09, 47.09], [-3.96, 8.77, 46.97], [4.28, 5.06, 47.07], [-0.34, 4.08, 47.22], [0.45, 9.79, 46.72], [0.23, 14.42, 46.61], [3.09, 6.91, 46.63], [-2.7, 7.01, 46.57], [-1.61, 2.47, 46.14], [1.88, 11.4, 46.24], [3.14, 9.46, 45.87], [-2.65, 4.44, 45.93], [-5.52, 7.28, 45.66], [5.95, 6.5, 45.73], [-2.45, 5.95, 45.35], [2.86, 7.94, 45.36], [-3.76, 9.38, 44.95], [4.18, 4.48, 44.95], [-0.96, 6.2, 44.74], [1.38, 7.66, 44.75], [-0.43, 8.8, 44.49], [0.85, 5.06, 44.49], [-3.47, 6.18, 44.11], [3.89, 7.68, 44.11], [-3.31, 10.67, 44.07], [-0.42, 3.33, 43.99], [0.84, 10.53, 43.99], [5.49, 6.31, 43.61], [-5.07, 7.55, 43.6], [-0.45, 0.71, 43.42], [0.86, 13.14, 43.42], [-2.05, 10.2, 43.15], [2.47, 3.65, 43.16], [1.07, 11.64, 42.8], [-0.65, 2.22, 42.8], [-0.19, 8.25, 42.39], [0.6, 5.61, 42.39], [-2.14, 2.47, 42.2], [2.56, 11.39, 42.2], [3.09, 8.81, 41.94], [-2.68, 5.05, 41.94], [0.04, 11.46, 41.56], [0.38, 2.39, 41.56], [0.21, 6.93, 41.51], [-3.98, 6.77, 41.43], [4.4, 7.09, 41.42], [-1.54, 10.06, 41.04], [1.96, 3.79, 41.04], [-3.95, 9.39, 40.85], [-2.68, 11.97, 40.85], [1.5, 7.35, 40.61], [-1.08, 6.51, 40.6], [4.6, 5.98, 40.24], [-4.18, 7.88, 40.24], [3.28, 9.38, 39.83], [-2.86, 4.48, 39.83], [-0.96, 13.7, 39.63], [-5.67, 7.66, 39.63], [-0.43, 1.3, 39.38], [0.85, 12.56, 39.37], [3.58, 6.18, 38.99], [-3.16, 7.68, 38.99], [3.73, 10.67, 38.95], [-0.42, 10.82, 38.87], [0.84, 3.04, 38.87], [-1.56, 6.31, 38.49], [1.98, 7.55, 38.49], [-0.45, 8.21, 38.3], [0.86, 5.65, 38.3], [-2.05, 2.71, 38.04], [2.47, 11.14, 38.04], [1.07, 4.14, 37.69], [-0.65, 9.72, 37.69], [-0.19, 0.75, 37.27], [0.6, 13.1, 37.27], [-2.14, 9.97, 37.08], [2.56, 3.89, 37.08], [-3.95, 8.81, 36.82], [4.37, 5.05, 36.82], [0.04, 3.97, 36.44], [0.38, 9.89, 36.44], [0.21, 14.43, 36.39], [3.07, 6.77, 36.31], [-2.65, 7.09, 36.31], [-1.54, 2.57, 35.92], [1.96, 11.29, 35.92], [3.1, 9.39, 35.73], [-2.68, 4.47, 35.73], [-5.54, 7.35, 35.51], [5.97, 6.49, 35.48], [-2.44, 5.98, 35.11], [2.89, 7.88, 35.16], [-3.87, 9.47, 34.72], [-2.57, 11.88, 34.69], [-0.94, 6.24, 34.53], [1.47, 7.67, 34.43], [-0.37, 8.8, 34.28], [0.79, 5.01, 34.16], [-3.43, 6.23, 33.82], [3.98, 7.76, 33.95], [-3.21, 10.65, 33.8], [-0.62, 3.36, 33.68], [0.91, 10.55, 33.75], [5.58, 6.25, 33.41], [-5.14, 7.66, 33.38], [-0.41, 0.71, 33.34], [0.77, 13.18, 33.33], [-2.01, 9.93, 32.94], [2.69, 3.84, 32.88], [0.99, 11.72, 32.56], [-0.66, 2.15, 32.55], [0.15, 8.32, 32.01], [0.56, 5.62, 32.1], [4.97, 9.62, 31.76], [2.49, 11.58, 31.94], [3.0, 9.1, 32.37], [-2.86, 5.46, 31.57], [-0.19, 11.53, 31.51], [0.6, 2.26, 31.58], [0.91, 6.98, 31.24], [-4.55, 6.81, 31.13], [-1.23, 9.65, 30.87], [1.91, 3.69, 30.82], [-3.82, 9.49, 30.76], [2.52, 7.33, 31.33], [0.45, 6.78, 29.74], [-3.76, 7.94, 30.21], [-4.1, 7.95, 28.66], [-2.23, 7.53, 30.65]], "relaxed_positions_A": [[-0.38, 12.06, 7.34], [-3.91, 10.42, 7.34], [4.26, 5.13, 6.65], [0.74, 2.36, 6.65], [-0.02, 8.74, 8.89], [3.5, 6.25, 8.89], [-2.7, 8.77, 8.98], [0.82, 6.22, 8.98], [-0.03, 12.48, 11.16], [-3.56, 10.01, 11.16], [4.36, 5.01, 11.1], [0.84, 2.48, 11.1], [-0.0, 8.75, 13.28], [3.52, 6.25, 13.28], [-2.65, 8.75, 13.28], [0.87, 6.25, 13.28], [-0.0, 12.5, 15.45], [-3.53, 10.0, 15.45], [4.39, 5.0, 15.45], [0.87, 2.5, 15.45], [-0.0, 8.75, 17.61], [3.52, 6.25, 17.61], [-2.65, 8.75, 17.61], [0.87, 6.25, 17.61], [-0.0, 12.5, 19.77], [-3.53, 10.0, 19.77], [4.39, 5.0, 19.77], [0.87, 2.5, 19.77], [-0.0, 8.75, 21.94], [3.52, 6.25, 21.94], [-2.65, 8.75, 21.94], [0.87, 6.25, 21.94], [0.0, 12.52, 24.09], [-3.61, 10.11, 23.95], [4.4, 5.05, 24.14], [0.81, 2.54, 24.09], [0.12, 8.84, 26.25], [3.49, 6.06, 26.44], [-2.5, 8.71, 25.9], [0.9, 6.36, 26.04], [-0.22, 12.17, 28.04], [-3.81, 10.02, 27.7], [4.31, 4.81, 28.64], [0.69, 2.88, 28.24], [-0.38, 4.56, 7.34], [3.14, 10.42, 7.34], [-2.79, 5.13, 6.65], [0.74, 9.86, 6.65], [-0.02, 1.24, 8.89], [-3.55, 6.25, 8.89], [4.35, 8.77, 8.98], [0.82, 13.71, 8.98], [-0.03, 4.98, 11.16], [3.49, 10.01, 11.16], [-2.69, 5.01, 11.1], [0.84, 9.98, 11.1], [-0.0, 1.25, 13.28], [-3.53, 6.25, 13.28], [4.39, 8.75, 13.28], [0.87, 13.74, 13.28], [-0.0, 5.0, 15.45], [3.52, 10.0, 15.45], [-2.65, 5.0, 15.45], [0.87, 10.0, 15.45], [-0.0, 1.25, 17.61], [-3.53, 6.25, 17.61], [4.39, 8.75, 17.61], [0.87, 13.74, 17.61], [-0.0, 5.0, 19.77], [3.52, 10.0, 19.77], [-2.65, 5.0, 19.77], [0.87, 10.0, 19.77], [-0.0, 1.25, 21.94], [-3.53, 6.25, 21.94], [4.39, 8.75, 21.94], [0.87, 13.74, 21.94], [-0.2, 5.01, 24.04], [3.57, 10.14, 24.02], [-2.8, 5.15, 24.31], [0.92, 10.06, 24.05], [-0.08, 1.31, 26.28], [-3.67, 6.55, 26.88], [4.35, 8.59, 26.12], [0.8, 13.79, 26.3], [-0.12, 5.4, 28.22], [3.37, 10.13, 27.89], [-2.7, 4.84, 28.71], [0.88, 9.89, 28.56], [4.98, 7.84, 50.93], [-1.52, 12.6, 50.91], [4.85, 6.41, 50.24], [2.72, 9.47, 49.83], [-2.27, 4.02, 49.78], [5.94, 6.57, 48.94], [-0.63, 1.34, 49.46], [0.28, 12.47, 49.68], [3.41, 6.15, 49.47], [3.68, 10.53, 49.08], [-0.51, 10.71, 49.02], [1.16, 2.8, 49.08], [-1.41, 5.68, 48.48], [2.04, 7.66, 48.76], [-0.51, 8.05, 48.48], [0.74, 5.51, 48.89], [4.73, 9.55, 48.18], [2.73, 11.47, 48.15], [1.07, 4.06, 48.14], [-0.68, 9.56, 47.9], [0.0, 0.87, 47.33], [0.7, 13.09, 47.42], [-2.14, 9.87, 47.19], [2.31, 4.1, 47.07], [-3.97, 8.77, 46.95], [4.27, 5.07, 47.05], [-0.35, 4.09, 47.19], [0.44, 9.79, 46.7], [0.22, 14.42, 46.59], [3.08, 6.92, 46.61], [-2.71, 7.02, 46.55], [-1.62, 2.48, 46.12], [1.88, 11.41, 46.22], [3.13, 9.46, 45.85], [-2.66, 4.45, 45.91], [-5.52, 7.29, 45.64], [5.94, 6.51, 45.71], [-2.46, 5.95, 45.33], [2.86, 7.94, 45.34], [-3.77, 9.38, 44.93], [4.18, 4.48, 44.93], [-0.97, 6.2, 44.72], [1.37, 7.67, 44.73], [-0.44, 8.8, 44.47], [0.85, 5.06, 44.47], [-3.47, 6.18, 44.09], [3.88, 7.68, 44.09], [-3.32, 10.68, 44.04], [-0.43, 3.33, 43.97], [0.83, 10.54, 43.97], [5.48, 6.31, 43.58], [-5.07, 7.55, 43.58], [-0.46, 0.72, 43.4], [0.86, 13.15, 43.4], [-2.05, 10.21, 43.13], [2.46, 3.65, 43.14], [1.06, 11.64, 42.78], [-0.66, 2.23, 42.78], [-0.19, 8.25, 42.37], [0.6, 5.61, 42.36], [-2.15, 2.47, 42.17], [2.55, 11.39, 42.17], [3.09, 8.81, 41.92], [-2.68, 5.05, 41.92], [0.03, 11.47, 41.54], [0.38, 2.39, 41.54], [0.2, 6.93, 41.48], [-3.99, 6.77, 41.41], [4.4, 7.1, 41.4], [-1.55, 10.07, 41.02], [1.96, 3.8, 41.02], [-3.95, 9.39, 40.83], [-2.68, 11.97, 40.82], [1.5, 7.35, 40.58], [-1.09, 6.52, 40.58], [4.6, 5.98, 40.22], [-4.19, 7.88, 40.22], [3.28, 9.38, 39.81], [-2.87, 4.48, 39.81], [-0.97, 13.7, 39.6], [-5.67, 7.67, 39.61], [-0.44, 1.31, 39.35], [0.85, 12.56, 39.35], [3.57, 6.18, 38.97], [-3.17, 7.68, 38.97], [3.73, 10.68, 38.93], [-0.43, 10.83, 38.85], [0.83, 3.04, 38.85], [-1.57, 6.31, 38.47], [1.98, 7.55, 38.46], [-0.46, 8.22, 38.28], [0.86, 5.65, 38.28], [-2.05, 2.71, 38.01], [2.46, 11.15, 38.02], [1.06, 4.14, 37.66], [-0.66, 9.72, 37.66], [-0.19, 0.76, 37.25], [0.6, 13.11, 37.25], [-2.15, 9.97, 37.06], [2.55, 3.9, 37.06], [-3.96, 8.81, 36.8], [4.37, 5.05, 36.8], [0.03, 3.97, 36.42], [0.38, 9.89, 36.42], [0.2, 14.43, 36.37], [3.06, 6.77, 36.29], [-2.65, 7.1, 36.28], [-1.55, 2.57, 35.9], [1.96, 11.3, 35.9], [3.09, 9.39, 35.71], [-2.68, 4.48, 35.71], [-5.55, 7.36, 35.49], [5.96, 6.5, 35.46], [-2.45, 5.99, 35.08], [2.89, 7.88, 35.14], [-3.84, 9.46, 34.72], [-2.6, 11.89, 34.69], [-0.94, 6.24, 34.52], [1.46, 7.67, 34.41], [-0.38, 8.8, 34.23], [0.79, 5.01, 34.13], [-3.45, 6.23, 33.81], [3.97, 7.77, 33.92], [-3.22, 10.66, 33.79], [-0.62, 3.36, 33.68], [0.9, 10.55, 33.73], [5.58, 6.27, 33.38], [-5.13, 7.64, 33.35], [-0.43, 0.71, 33.31], [0.77, 13.18, 33.31], [-2.02, 9.96, 32.92], [2.67, 3.83, 32.88], [0.98, 11.72, 32.54], [-0.68, 2.16, 32.54], [0.12, 8.33, 32.0], [0.52, 5.62, 32.1], [4.95, 9.64, 31.77], [2.48, 11.57, 31.92], [2.98, 9.11, 32.35], [-2.85, 5.45, 31.5], [-0.21, 11.54, 31.49], [0.58, 2.28, 31.56], [0.88, 6.99, 31.23], [-4.56, 6.79, 31.12], [-1.27, 9.67, 30.84], [1.91, 3.69, 30.79], [-3.84, 9.48, 30.76], [2.49, 7.33, 31.33], [0.42, 6.77, 29.74], [-3.78, 7.93, 30.19], [-4.11, 7.93, 28.64], [-2.24, 7.52, 30.64]], "largest_force_eV_per_A": 0.069}, "notes_on_the_results": {"warnings": ["Bi₄Si₃O₁₂'s bare levels, and so the dipole, are those of its partly filled plane, and may be far from a real surface's. So may the line-up, where the crystals hardly bond.", "The joined cell has rearranged, moving an atom of O in Bi₄Si₃O₁₂ by 2.1 Å, and another search could end elsewhere.", "Alone, the slab of Bi₄Si₃O₁₂ has rearranged, moving an atom of O by 1.6 Å. Its bare levels are that slab's, and the work is measured against it.", "The comparison with measurements had no search of the whole zone, and took every spin–orbit shift from r²SCAN, so it doesn't test how the edges of Bi₄Si₃O₁₂ are found here."]}, "run_times": ["structure search with the learned potential PET-MAD and D3 (240 atoms): 824 s on 16 vCPUs (Intel Xeon).", "r²SCAN+rVV10 potentials and edges of a bulk crystal in our DFT code, 2 runs (4 to 38 atoms): 6 to 25 s each on 16 vCPUs (AMD EPYC).", "HSE06 band edges of a bulk crystal in our DFT code (4 atoms): 26 s on 16 vCPUs (Intel Xeon).", "HSE06 band edges of a bulk crystal in our DFT code (38 atoms): 42 s on 60 vCPUs (AMD EPYC).", "r²SCAN+rVV10 relaxation of a slab in our DFT code, 3 runs (88 to 240 atoms): 110 to 1,536 s each on 16 vCPUs (Intel Xeon).", "r²SCAN+rVV10 single point of a slab in our DFT code, 3 runs (88 to 240 atoms): 60 to 494 s each on 16 vCPUs (Intel Xeon).", "HSE06 band edges of CdSe, at listed points and over the zone, in our DFT code (4 atoms): 12 s on 16 vCPUs (Intel Xeon).", "HSE06 band edges of Bi₄Si₃O₁₂, at listed points and over the zone, in our DFT code (38 atoms): 83 s on 16 vCPUs (Intel Xeon).", "HSE06 band edges of Bi₄Si₃O₁₂ over the zone, without and with spin–orbit coupling, each started from r²SCAN, in our DFT code (38 atoms): 3,776 s on 16 vCPUs (Intel Xeon)."]}